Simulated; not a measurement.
{"material": "amorphous As₁₄Si₁₄Te₇₂", "family": "chalcogenide glasses", "design": {"Ge": 0, "As": 14, "Sb": 0, "Si": 14, "Ga": 0, "chalcogens": {"Te": 100}}, "nominal_atomic_percent": {"As": 14, "Si": 14, "Te": 72.0}, "method": "One small cell of this glass, which a learned potential quenched from the melt. r²SCAN-D3 in the DFT code relaxed the atoms without spin, in a cell whose volume the potential had set, and HSE06 was run on the result. A gap lies between a cell's highest filled and lowest empty levels at Γ. The gap without tail states leaves about four orbitals per hundred atoms out of each band. The formation energy is from the elements' crystals, with no correction. The quench is many orders of magnitude faster than any real melt's, and the glass has no hydrogen or pores, so a deposited film may be denser or lighter. This composition may crystallise or unmix when it is really melted. In tests r²SCAN-D3 lowered the potential's resting cells by 20 to 75 meV/atom, so the potential's structures are approximate.", "check_against_measurements": "None of these values has been checked against measurements.", "atoms_in_the_cell": {"As": 10, "Si": 11, "Te": 55}, "shows_crystalline_order": false, "formation_energy_ev_per_atom": 0.074, "r2scan_gap_ev": 0.441, "r2scan_gap_without_tail_states_ev": 1.04, "hse06_gap_ev": 0.757, "hse06_gap_without_tail_states_ev": 1.4, "relaxation": {"converged": true, "steps": 32, "energy_change_ev": -2.784, "largest_force_left_ev_per_angstrom": 0.062}, "structure_from_the_learned_potential": {"cubic_cell_side_angstrom": 13.858, "positions_angstrom": {"As": [[4.651, 3.695, 4.767], [10.492, 7.572, 9.021], [8.362, 2.309, 7.345], [7.573, 0.834, 0.541], [5.049, 13.315, 3.549], [6.553, 6.228, 3.282], [10.171, 3.536, 8.619], [5.326, 10.774, 3.578], [4.383, 5.266, 11.487], [11.321, 4.952, 5.731]], "Si": [[13.502, 4.514, 0.284], [3.176, 10.006, 8.851], [6.952, 12.337, 0.524], [7.474, 8.9, 12.602], [4.803, 2.27, 6.677], [3.637, 0.422, 13.802], [11.83, 4.173, 3.519], [5.341, 5.935, 5.348], [7.853, 8.37, 6.057], [13.018, 3.354, 6.344], [2.669, 3.665, 12.074]], "Te": [[8.612, 13.739, 8.386], [11.015, 9.187, 1.203], [6.2, 3.078, 8.637], [9.876, 3.612, 2.038], [11.333, 9.953, 3.856], [13.04, 7.257, 8.426], [7.167, 3.691, 3.808], [2.443, 1.779, 7.468], [2.804, 7.384, 11.446], [0.015, 12.642, 9.539], [2.742, 11.232, 6.663], [5.378, 10.865, 9.768], [9.766, 12.671, 6.077], [12.531, 11.148, 13.804], [2.46, 13.458, 3.856], [12.073, 2.403, 0.279], [7.72, 11.202, 2.647], [10.576, 13.434, 2.061], [0.62, 4.014, 10.626], [2.093, 3.924, 0.654], [8.381, 11.271, 12.573], [8.757, 7.56, 3.848], [5.463, 8.541, 0.231], [5.765, 0.016, 6.038], [11.135, 11.666, 9.935], [12.763, 12.317, 3.482], [3.085, 7.488, 8.626], [4.511, 11.879, 0.048], [11.379, 9.152, 11.023], [1.465, 4.281, 6.894], [9.579, 3.048, 11.229], [7.717, 0.945, 11.744], [1.413, 9.725, 2.877], [8.093, 5.561, 10.91], [12.979, 7.001, 5.683], [13.061, 5.997, 2.288], [12.127, 1.83, 8.143], [13.051, 5.891, 12.085], [0.031, 11.65, 6.835], [13.665, 0.563, 12.576], [3.253, 7.367, 5.467], [1.42, 10.417, 10.629], [6.718, 8.426, 10.245], [13.348, 2.203, 4.109], [9.749, 9.457, 7.346], [6.939, 6.298, 7.256], [5.381, 5.715, 0.023], [3.083, 7.538, 2.664], [1.04, 9.717, 0.132], [3.392, 1.291, 11.438], [9.143, 7.025, 13.061], [5.232, 2.099, 0.935], [1.409, 0.095, 1.144], [9.466, 0.914, 4.249], [6.084, 10.217, 6.062]]}}, "structure_relaxed_by_dft": {"cubic_cell_side_angstrom": 13.858, "positions_angstrom": {"As": [[4.482, 3.61, 4.716], [10.315, 7.44, 9.062], [8.306, 2.122, 7.411], [7.785, 0.967, 0.251], [5.004, 13.17, 3.605], [6.37, 5.8, 3.128], [9.94, 3.634, 8.54], [5.596, 10.744, 3.601], [4.17, 5.351, 11.285], [11.588, 5.433, 5.52]], "Si": [[13.218, 4.326, 0.01], [3.379, 10.046, 8.961], [7.138, 12.492, 0.475], [7.482, 8.773, 12.705], [4.593, 2.211, 6.639], [3.833, 0.545, 0.047], [11.98, 4.453, 3.362], [5.2, 5.835, 5.188], [7.772, 8.225, 5.915], [13.119, 3.696, 6.163], [2.614, 3.643, 12.001]], "Te": [[8.687, 13.523, 8.326], [10.625, 9.569, 0.904], [6.066, 2.798, 8.634], [9.946, 3.481, 2.259], [11.027, 9.185, 3.631], [12.821, 6.788, 8.576], [7.083, 3.444, 4.103], [2.249, 1.923, 7.541], [2.403, 7.239, 11.345], [0.08, 12.633, 9.443], [2.879, 11.382, 6.843], [5.643, 10.564, 10.001], [10.324, 12.663, 6.178], [12.713, 11.91, 13.556], [2.282, 13.068, 3.727], [11.861, 2.186, 0.294], [7.871, 11.903, 2.844], [10.999, 13.551, 2.444], [0.578, 3.424, 10.498], [1.843, 4.27, 0.458], [8.359, 11.222, 12.493], [8.213, 7.623, 3.485], [5.301, 8.513, 0.17], [5.7, 0.013, 6.068], [11.183, 11.679, 9.787], [12.392, 11.66, 3.805], [2.752, 7.639, 8.617], [4.668, 12.001, 0.239], [11.01, 9.236, 10.93], [1.514, 4.647, 6.87], [9.955, 3.094, 11.157], [8.083, 0.885, 11.513], [1.823, 10.117, 3.027], [7.807, 4.864, 12.199], [13.604, 7.115, 5.85], [12.603, 6.193, 1.609], [12.012, 2.134, 7.861], [12.72, 5.298, 11.597], [0.191, 10.97, 7.121], [13.622, 0.453, 12.362], [3.563, 7.756, 5.245], [2.07, 11.222, 10.827], [6.845, 8.067, 10.339], [13.675, 2.667, 3.922], [9.874, 9.095, 7.093], [6.791, 6.238, 7.129], [5.296, 5.723, 13.733], [1.704, 6.975, 3.305], [1.231, 10.551, 0.367], [3.502, 1.268, 11.498], [9.309, 7.19, 13.592], [5.518, 2.094, 1.053], [1.659, 0.55, 1.357], [9.837, 1.091, 4.573], [6.433, 10.402, 6.086]]}}, "run_times": ["a learned potential's quench at 0.5 K/ps in LAMMPS, 4 melts to a run, 4 runs (400 atoms): 5,758 to 5,850 s each on 4 vCPUs (AMD EPYC).", "a learned potential's quench of 6 small cells in LAMMPS (82 atoms): 227 s on 4 vCPUs (AMD EPYC).", "r²SCAN-D3 relaxation, 6 runs (76 to 82 atoms): 143 to 604 s each on 16 vCPUs (AMD EPYC, Intel Xeon).", "r²SCAN-D3 single point, 6 runs (76 to 82 atoms): 10 to 29 s each on 16 vCPUs (AMD EPYC, Intel Xeon).", "HSE06 single point, 5 runs (76 to 82 atoms): 48 to 113 s each on 16 vCPUs (Intel Xeon).", "HSE06 single point (81 atoms): 940 s on 16 vCPUs (Intel Xeon)."]}